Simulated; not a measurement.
{"material": "4H SiC(10-10) on Pnma Ca₂Sn(100)", "family": "junctions of semiconductors and insulators", "design": {"substrate": "Ca2Sn", "film": "SiC 4H", "fit": 1}, "method": "One abrupt interface between two stoichiometric slabs in vacuum, at 0 K, with the film strained to the substrate. Indices are on the axes of each space group's standard setting. Each crystal was relaxed beforehand in r²SCAN+rVV10 in VASP. The learned potential PET-MAD ranked its faces and endings, and with D3 chose the arrangement, and but for magnetic metals and some other magnets set the film's thinning and inner displacements and each slab's far face, which DFT holds as they are. r²SCAN+rVV10 in our DFT code (PAW, 480 eV, dipole correction) relaxed up to 6 Å on each side of the interface, and the same atoms of each slab alone, for up to three pairs of endings. The values are those of the pair with the highest work of separation less the cost of its two cuts, which is the potential's less what the bare slabs gain in DFT. Band edges are those of the unstrained bulk crystals in HSE06, plus any spin–orbit shift from r²SCAN in VASP, lined up by the atoms' potentials in each slab's middle, and followed to the interface along any field there.", "check_against_measurements": {"summary": "The valence offsets were compared with published measurements on 103 pairs, whatever face was measured, and the conduction offsets on 40, many of them derived from measured gaps. They were 0.91 and 0.93 eV off (root mean square). Half of the valence offsets were within 0.38 eV, but 19 missed by over 1 eV, and the worst by 3.9 eV. Sorted afterwards, those with a face that is said to be made neutral by a partly filled plane, or with a warning of a field, did no better than predicting no change, and those with a gap of over 6 eV were about 1.2 eV off. The work and the dipole are unchecked. About a fifth of the library was added after this comparison: most of its magnets, ordered alloys and semimetals, every crystal of over 24 atoms, and those with Pr, Nd or a noble gas.", "properties": {"valence offset": {"bar": "missed, with a mean error in a change of 0.92 eV, against a bar of 0.35 and 1.76 for predicting no change", "least_change_taken_as_resolved": "0.95 eV"}, "conduction offset": {"bar": "missed, with a mean error in a change of 0.70 eV, against a bar of 0.35 and 1.42 for predicting no change", "least_change_taken_as_resolved": "0.95 eV"}}}, "warnings": ["Nothing tests how far the two crystals would react in time, or whether this interface could be grown. Other faces, endings or oxygen contents can give very different values."], "caution": "Some of these results are doubtful; see the notes after them.", "substrate": {"formula": "Ca2Sn", "space_group": "Pnma", "lattice_lengths_A": [7.907, 5.04, 9.531], "face": "(100)", "cells_in_the_ending": 1, "outer_planes_before_relaxing": "Ca, Ca at 1.1 Å, Sn₂ at 1.8 Å, Ca at 2.5 Å", "on_the_relaxed_bare_face": "each element's outermost atom lies at a depth of 0.0 Å for Ca and 1.1 Å for Sn", "hse06_gap_eV": 0.38, "r2scan_rvv10_gap_without_spin_orbit_coupling_eV": 0.31, "spin_orbit_coupling_included": true, "bare_ionisation_energy_eV": 2.45, "bare_electron_affinity_eV": 2.07}, "film": {"formula": "SiC", "space_group": "P6_3mc (4H)", "lattice_lengths_A": [3.074, 3.074, 10.063], "face": "(10-10)", "cells_in_the_ending": 1, "outer_planes_before_relaxing": "SiC, Si₂C₂ at 0.9 Å, SiC at 1.8 Å, SiC at 2.7 Å", "on_the_relaxed_bare_face": "each element's outermost atom lies at a depth of 0.0 Å for C and 0.0 Å for Si", "note": "The lattice lengths are the unstrained crystal's, and the bare levels the strained film's.", "hse06_gap_eV": 3.14, "r2scan_rvv10_gap_without_spin_orbit_coupling_eV": 2.57, "spin_orbit_coupling_included": false, "bare_ionisation_energy_eV": 6.52, "bare_electron_affinity_eV": 3.38}, "fit": "3 cells of SiC(10-10) on 2 of Ca₂Sn(100), with [1-210] along [001], in 96.1 Å² and 240 atoms; the film is strained by +3.4% and +0.2% in the plane and −0.7% along its normal", "values": {"valence_offset_eV": -1.83, "conduction_offset_eV": 0.94, "work_of_separation_J_per_m2": 1.89, "shortest_distance_across_A": 2.39, "interface_dipole_eV": 2.25, "alignment": "straddling (type I), with the lower conduction edge in Ca₂Sn and the higher valence edge in Ca₂Sn"}, "standard_errors": {}, "definitions": {"valence_offset_eV": "The film's valence edge less the substrate's.", "conduction_offset_eV": "The film's conduction edge less the substrate's.", "work_of_separation_J_per_m2": "The energy to part the interface into two relaxed slabs, with the film still strained.", "shortest_distance_across_A": "The shortest distance between an atom of the substrate and one of the film.", "interface_dipole_eV": "How far joining raises the film's levels against the substrate's, from where a common vacuum level puts them."}, "search": ["the learned potential PET-MAD, with D3's dispersion, relaxed 32 placings, and has a work of separation of 1.99 J/m² for this one", "Ca₂Sn ends, before relaxing and in one cell of its face, in Ca, Ca at 1.1 Å, Sn₂ at 1.8 Å, Ca at 2.5 Å", "SiC ends, before relaxing and in one cell of its face, in SiC, Si₂C₂ at 0.9 Å, SiC at 1.8 Å, SiC at 2.7 Å"], "other_endings": [], "bonding": "shortest distance across 2.39 Å (C–Ca, the film's atom first); contacts within 1.17 times their covalent radii and 0.7 Å of both atoms' shortest: C–Ca 9.4 per nm² at 2.39–2.76 Å, C–Sn 1.0 per nm² at 2.50 Å, Si–Sn 2.1 per nm² at 2.71–2.89 Å, Si–Ca 15.6 per nm² at 2.78–3.36 Å", "structure": {"cell_A": [[0.0, 9.531, 0.0], [-10.081, 0.0, 0.0], [0.0, 0.0, 56.0]], "symbols": "Ca Ca Sn Sn Ca Ca Ca Ca Sn Sn Ca Ca Ca Ca Sn Sn Ca Ca Ca Ca Sn Sn Ca Ca Ca Ca Sn Sn Ca Ca Ca Ca Sn Sn Ca Ca Ca Ca Sn Sn Ca Ca Ca Ca Sn Sn Ca Ca Ca Ca Sn Sn Ca Ca Ca Ca Sn Sn Ca Ca Ca Ca Sn Sn Ca Ca Ca Ca Sn Sn Ca Ca Si C Si Si C C Si C Si C Si Si C C Si C Si C Si Si C C Si C Si C Si Si C C Si C Si C Si Si C C Si C Si C Si Si C C Si C Si C Si Si C C Si C Si C Si Si C C Si C Si C Si Si C C Si C Si C Si Si C C Si C Si C Si Si C C Si C Si C Si Si C C Si C Si C Si Si C C Si C Si C Si Si C C Si C Si C Si Si C C Si C Si C Si Si C C Si C Si C Si Si C C Si C Si C Si Si C C Si C Si C Si Si C C Si C Si C Si Si C C Si C Si C Si Si C C Si C", "substrate_atoms": 72, "positions_from_the_learned_potential_A": [[-3.78, 7.79, 7.25], [-3.78, 4.0, 7.74], [-1.26, 5.95, 8.39], [-3.78, 1.11, 8.8], [-1.26, 9.01, 9.49], [-1.25, 3.03, 10.38], [-3.78, 6.54, 10.84], [-3.78, 0.69, 11.94], [-1.26, 8.49, 12.65], [-3.78, 3.72, 12.65], [-1.26, 5.44, 13.38], [-1.26, 1.75, 14.45], [-3.78, 7.78, 14.8], [-3.78, 4.09, 15.87], [-1.26, 5.81, 16.6], [-3.78, 1.04, 16.61], [-1.26, 8.85, 17.34], [-1.26, 3.01, 18.4], [-3.78, 6.52, 18.76], [-3.78, 0.68, 19.82], [-1.26, 8.49, 20.55], [-3.78, 3.72, 20.56], [-1.26, 5.44, 21.29], [-1.26, 1.75, 22.35], [-3.78, 7.78, 22.71], [-3.78, 4.09, 23.77], [-1.26, 5.81, 24.51], [-3.78, 1.04, 24.51], [-1.31, 8.84, 25.13], [-1.51, 2.88, 26.3], [-3.46, 6.34, 27.12], [-3.46, 0.51, 29.08], [-1.09, 8.27, 28.13], [-3.37, 3.82, 29.48], [-0.44, 5.54, 30.2], [-0.37, 2.21, 30.35], [-8.82, 7.79, 7.25], [-8.82, 4.0, 7.74], [-6.3, 5.95, 8.39], [-8.82, 1.11, 8.8], [-6.3, 9.01, 9.49], [-6.3, 3.03, 10.38], [-8.82, 6.54, 10.84], [-8.82, 0.69, 11.94], [-6.3, 8.49, 12.65], [-8.82, 3.72, 12.65], [-6.3, 5.44, 13.38], [-6.3, 1.75, 14.45], [-8.82, 7.78, 14.8], [-8.82, 4.09, 15.87], [-6.3, 5.81, 16.6], [-8.82, 1.04, 16.61], [-6.3, 8.85, 17.34], [-6.3, 3.01, 18.4], [-8.82, 6.52, 18.76], [-8.82, 0.68, 19.82], [-6.3, 8.49, 20.55], [-8.82, 3.72, 20.56], [-6.3, 5.44, 21.29], [-6.3, 1.75, 22.35], [-8.82, 7.78, 22.71], [-8.82, 4.09, 23.77], [-6.3, 5.81, 24.51], [-8.82, 1.04, 24.51], [-6.13, 8.78, 25.48], [-6.34, 2.89, 26.04], [-8.89, 6.46, 26.66], [-8.75, 0.68, 27.52], [-6.17, 8.29, 28.91], [-9.1, 3.67, 27.78], [-9.13, 8.51, 30.36], [-6.67, 4.05, 29.45], [-0.03, 8.6, 48.72], [-1.74, 8.6, 48.75], [-2.5, 0.66, 48.17], [-7.44, 0.66, 47.92], [-4.31, 0.66, 47.96], [-9.26, 0.66, 48.19], [-4.89, 8.6, 47.28], [-6.82, 8.6, 47.22], [-10.04, 7.01, 46.26], [-1.81, 7.01, 46.27], [-2.44, 8.6, 45.43], [-7.46, 8.6, 45.41], [-4.33, 8.6, 45.42], [-9.35, 8.6, 45.46], [-4.93, 0.66, 44.58], [-6.85, 0.66, 44.59], [-10.0, 8.6, 43.65], [-1.82, 8.6, 43.64], [-2.44, 0.66, 42.78], [-7.48, 0.66, 42.8], [-4.33, 0.66, 42.79], [-9.37, 0.66, 42.79], [-4.96, 8.6, 41.93], [-6.86, 8.6, 41.94], [-10.0, 7.01, 41.01], [-1.82, 7.01, 41.0], [-2.44, 8.6, 40.13], [-7.48, 8.6, 40.16], [-4.33, 8.6, 40.15], [-9.37, 8.6, 40.15], [-4.96, 0.65, 39.29], [-6.86, 0.66, 39.3], [-10.0, 8.6, 38.37], [-1.82, 8.6, 38.35], [-2.44, 0.66, 37.49], [-7.48, 0.66, 37.52], [-4.33, 0.66, 37.51], [-9.37, 0.66, 37.5], [-4.96, 8.6, 36.64], [-6.86, 8.6, 36.66], [-9.99, 7.01, 35.72], [-1.82, 7.0, 35.7], [-2.44, 8.6, 34.84], [-7.48, 8.6, 34.87], [-4.33, 8.6, 34.84], [-9.38, 8.6, 34.85], [-4.97, 0.64, 33.98], [-6.86, 0.65, 33.99], [-9.99, 8.58, 33.06], [-1.81, 8.6, 33.06], [-2.42, 7.03, 32.18], [-7.49, 6.93, 32.2], [-4.31, 7.01, 32.17], [-9.38, 6.98, 32.19], [-5.06, 8.57, 31.38], [-6.89, 8.57, 31.38], [-0.03, 2.24, 48.72], [-1.74, 2.25, 48.75], [-2.5, 3.84, 48.17], [-7.44, 3.84, 47.92], [-4.31, 3.84, 47.96], [-9.26, 3.83, 48.19], [-4.89, 2.25, 47.28], [-6.82, 2.25, 47.22], [-10.04, 0.66, 46.26], [-1.81, 0.66, 46.27], [-2.44, 2.25, 45.43], [-7.46, 2.25, 45.41], [-4.33, 2.25, 45.42], [-9.35, 2.25, 45.46], [-4.93, 3.83, 44.58], [-6.85, 3.83, 44.59], [-10.0, 2.25, 43.65], [-1.82, 2.25, 43.64], [-2.44, 3.83, 42.78], [-7.48, 3.83, 42.8], [-4.33, 3.83, 42.79], [-9.37, 3.83, 42.79], [-4.96, 2.24, 41.93], [-6.86, 2.25, 41.94], [-10.0, 0.66, 41.01], [-1.82, 0.66, 41.0], [-2.44, 2.24, 40.13], [-7.48, 2.24, 40.16], [-4.33, 2.24, 40.15], [-9.37, 2.25, 40.15], [-4.96, 3.83, 39.29], [-6.86, 3.83, 39.3], [-10.0, 2.25, 38.37], [-1.82, 2.25, 38.35], [-2.44, 3.83, 37.49], [-7.48, 3.83, 37.52], [-4.33, 3.83, 37.51], [-9.37, 3.83, 37.5], [-4.96, 2.24, 36.64], [-6.86, 2.25, 36.66], [-9.99, 0.64, 35.73], [-1.81, 0.65, 35.7], [-2.43, 2.24, 34.83], [-7.49, 2.23, 34.88], [-4.33, 2.22, 34.86], [-9.37, 2.24, 34.89], [-5.0, 3.82, 34.1], [-6.88, 3.82, 34.05], [-9.96, 2.24, 33.09], [-1.8, 2.24, 33.02], [-2.4, 0.64, 32.12], [-7.51, 0.72, 32.17], [-4.32, 0.65, 32.11], [-9.37, 0.66, 32.2], [-5.04, 2.3, 31.48], [-6.84, 2.29, 31.41], [-0.03, 5.42, 48.72], [-1.74, 5.42, 48.75], [-2.5, 7.01, 48.17], [-7.44, 7.01, 47.92], [-4.31, 7.01, 47.96], [-9.26, 7.01, 48.19], [-4.89, 5.42, 47.28], [-6.82, 5.42, 47.22], [-10.04, 3.84, 46.26], [-1.81, 3.83, 46.27], [-2.44, 5.42, 45.43], [-7.46, 5.42, 45.41], [-4.33, 5.42, 45.42], [-9.35, 5.42, 45.46], [-4.93, 7.01, 44.58], [-6.85, 7.01, 44.59], [-10.0, 5.42, 43.65], [-1.82, 5.42, 43.64], [-2.44, 7.01, 42.78], [-7.48, 7.01, 42.8], [-4.33, 7.01, 42.79], [-9.37, 7.01, 42.79], [-4.96, 5.42, 41.93], [-6.86, 5.42, 41.94], [-10.0, 3.83, 41.01], [-1.82, 3.83, 41.0], [-2.44, 5.42, 40.13], [-7.48, 5.42, 40.16], [-4.33, 5.42, 40.15], [-9.37, 5.42, 40.15], [-4.96, 7.01, 39.29], [-6.86, 7.01, 39.3], [-10.0, 5.42, 38.37], [-1.82, 5.42, 38.35], [-2.44, 7.01, 37.49], [-7.48, 7.01, 37.52], [-4.33, 7.01, 37.51], [-9.37, 7.01, 37.5], [-4.96, 5.42, 36.64], [-6.86, 5.42, 36.66], [-10.0, 3.83, 35.73], [-1.83, 3.83, 35.69], [-2.44, 5.42, 34.84], [-7.49, 5.41, 34.88], [-4.33, 5.43, 34.87], [-9.38, 5.41, 34.88], [-4.97, 7.01, 34.01], [-6.86, 7.0, 34.0], [-9.97, 5.4, 33.08], [-1.81, 5.43, 33.03], [-2.49, 3.84, 32.26], [-7.53, 3.82, 32.25], [-4.34, 3.82, 32.37], [-9.41, 3.83, 32.2], [-5.0, 5.37, 31.53], [-6.8, 5.37, 31.48]], "relaxed_positions_A": [[-3.78, 7.79, 7.25], [-3.78, 4.0, 7.74], [-1.26, 5.95, 8.39], [-3.78, 1.11, 8.8], [-1.26, 9.01, 9.49], [-1.25, 3.03, 10.38], [-3.78, 6.54, 10.84], [-3.78, 0.69, 11.94], [-1.26, 8.49, 12.65], [-3.78, 3.72, 12.65], [-1.26, 5.44, 13.38], [-1.26, 1.75, 14.45], [-3.78, 7.78, 14.8], [-3.78, 4.09, 15.87], [-1.26, 5.81, 16.6], [-3.78, 1.04, 16.61], [-1.26, 8.85, 17.34], [-1.26, 3.01, 18.4], [-3.78, 6.52, 18.76], [-3.78, 0.68, 19.82], [-1.26, 8.49, 20.55], [-3.78, 3.72, 20.56], [-1.26, 5.44, 21.29], [-1.26, 1.75, 22.35], [-3.78, 7.78, 22.71], [-3.78, 4.09, 23.77], [-1.26, 5.81, 24.51], [-3.78, 1.04, 24.51], [-1.35, 8.83, 25.29], [-1.5, 2.95, 26.28], [-3.58, 6.31, 27.12], [-3.48, 0.62, 29.1], [-1.21, 8.13, 28.35], [-3.35, 3.86, 29.46], [-0.31, 5.48, 30.21], [-0.4, 2.18, 30.35], [-8.82, 7.79, 7.25], [-8.82, 4.0, 7.74], [-6.3, 5.95, 8.39], [-8.82, 1.11, 8.8], [-6.3, 9.01, 9.49], [-6.3, 3.03, 10.38], [-8.82, 6.54, 10.84], [-8.82, 0.69, 11.94], [-6.3, 8.49, 12.65], [-8.82, 3.72, 12.65], [-6.3, 5.44, 13.38], [-6.3, 1.75, 14.45], [-8.82, 7.78, 14.8], [-8.82, 4.09, 15.87], [-6.3, 5.81, 16.6], [-8.82, 1.04, 16.61], [-6.3, 8.85, 17.34], [-6.3, 3.01, 18.4], [-8.82, 6.52, 18.76], [-8.82, 0.68, 19.82], [-6.3, 8.49, 20.55], [-8.82, 3.72, 20.56], [-6.3, 5.44, 21.29], [-6.3, 1.75, 22.35], [-8.82, 7.78, 22.71], [-8.82, 4.09, 23.77], [-6.3, 5.81, 24.51], [-8.82, 1.04, 24.51], [-6.15, 8.79, 25.47], [-6.37, 2.87, 26.01], [-8.86, 6.41, 26.66], [-8.74, 0.69, 27.56], [-6.19, 8.43, 28.93], [-9.08, 3.65, 27.8], [-9.09, 8.53, 30.37], [-6.65, 3.93, 29.44], [0.01, 8.61, 48.69], [-1.7, 8.61, 48.71], [-2.46, 0.67, 48.14], [-7.4, 0.67, 47.89], [-4.27, 0.67, 47.93], [-9.22, 0.67, 48.16], [-4.85, 8.61, 47.25], [-6.78, 8.61, 47.19], [-10.0, 7.02, 46.23], [-1.77, 7.02, 46.23], [-2.4, 8.61, 45.4], [-7.42, 8.61, 45.38], [-4.29, 8.61, 45.39], [-9.31, 8.61, 45.43], [-4.89, 0.67, 44.55], [-6.81, 0.67, 44.56], [-9.96, 8.61, 43.62], [-1.78, 8.61, 43.61], [-2.4, 0.66, 42.74], [-7.44, 0.67, 42.77], [-4.29, 0.66, 42.76], [-9.33, 0.67, 42.76], [-4.92, 8.61, 41.9], [-6.82, 8.61, 41.91], [-9.96, 7.02, 40.98], [-1.78, 7.02, 40.96], [-2.4, 8.61, 40.1], [-7.44, 8.61, 40.13], [-4.29, 8.61, 40.12], [-9.33, 8.61, 40.11], [-4.92, 0.66, 39.25], [-6.82, 0.67, 39.27], [-9.96, 8.61, 38.33], [-1.78, 8.61, 38.32], [-2.4, 0.66, 37.46], [-7.44, 0.67, 37.49], [-4.29, 0.66, 37.47], [-9.33, 0.67, 37.47], [-4.92, 8.61, 36.61], [-6.82, 8.61, 36.62], [-9.96, 7.02, 35.69], [-1.78, 7.03, 35.66], [-2.4, 8.62, 34.79], [-7.44, 8.61, 34.83], [-4.29, 8.61, 34.8], [-9.33, 8.61, 34.84], [-4.94, 0.66, 33.94], [-6.82, 0.66, 33.96], [-9.94, 8.61, 33.05], [-1.77, 8.63, 33.0], [-2.39, 7.06, 32.2], [-7.45, 6.93, 32.16], [-4.26, 7.02, 32.11], [-9.33, 6.98, 32.19], [-5.02, 8.59, 31.37], [-6.84, 8.59, 31.34], [0.01, 2.25, 48.69], [-1.7, 2.26, 48.71], [-2.46, 3.85, 48.14], [-7.4, 3.84, 47.89], [-4.27, 3.84, 47.93], [-9.22, 3.84, 48.16], [-4.85, 2.26, 47.25], [-6.78, 2.26, 47.19], [-10.0, 0.67, 46.23], [-1.77, 0.67, 46.23], [-2.4, 2.25, 45.4], [-7.42, 2.25, 45.38], [-4.29, 2.25, 45.39], [-9.31, 2.26, 45.43], [-4.89, 3.84, 44.55], [-6.81, 3.84, 44.56], [-9.96, 2.26, 43.62], [-1.78, 2.25, 43.61], [-2.4, 3.84, 42.74], [-7.44, 3.84, 42.77], [-4.29, 3.84, 42.76], [-9.33, 3.84, 42.76], [-4.92, 2.25, 41.9], [-6.82, 2.25, 41.91], [-9.96, 0.67, 40.98], [-1.78, 0.67, 40.96], [-2.4, 2.25, 40.1], [-7.44, 2.25, 40.13], [-4.29, 2.25, 40.12], [-9.33, 2.25, 40.11], [-4.92, 3.84, 39.25], [-6.82, 3.84, 39.27], [-9.96, 2.26, 38.33], [-1.78, 2.25, 38.32], [-2.4, 3.84, 37.46], [-7.44, 3.84, 37.49], [-4.29, 3.84, 37.47], [-9.33, 3.84, 37.47], [-4.92, 2.25, 36.61], [-6.82, 2.25, 36.62], [-9.96, 0.66, 35.69], [-1.78, 0.67, 35.66], [-2.4, 2.25, 34.78], [-7.45, 2.25, 34.84], [-4.29, 2.24, 34.83], [-9.34, 2.25, 34.85], [-4.97, 3.84, 34.05], [-6.85, 3.84, 34.02], [-9.92, 2.26, 33.07], [-1.76, 2.26, 32.99], [-2.35, 0.67, 32.03], [-7.46, 0.74, 32.13], [-4.28, 0.66, 32.09], [-9.33, 0.68, 32.16], [-4.98, 2.32, 31.43], [-6.79, 2.3, 31.38], [0.01, 5.43, 48.69], [-1.7, 5.43, 48.71], [-2.46, 7.02, 48.14], [-7.4, 7.02, 47.89], [-4.27, 7.02, 47.93], [-9.22, 7.02, 48.16], [-4.85, 5.43, 47.25], [-6.78, 5.43, 47.19], [-10.0, 3.84, 46.23], [-1.77, 3.84, 46.23], [-2.4, 5.43, 45.4], [-7.42, 5.43, 45.38], [-4.29, 5.43, 45.39], [-9.31, 5.43, 45.43], [-4.89, 7.02, 44.55], [-6.81, 7.02, 44.56], [-9.96, 5.43, 43.62], [-1.78, 5.43, 43.61], [-2.4, 7.02, 42.74], [-7.44, 7.02, 42.77], [-4.29, 7.02, 42.76], [-9.33, 7.02, 42.76], [-4.92, 5.43, 41.9], [-6.82, 5.43, 41.91], [-9.96, 3.84, 40.98], [-1.78, 3.84, 40.96], [-2.4, 5.43, 40.1], [-7.44, 5.43, 40.13], [-4.29, 5.43, 40.12], [-9.33, 5.43, 40.11], [-4.92, 7.02, 39.25], [-6.82, 7.02, 39.27], [-9.96, 5.43, 38.33], [-1.78, 5.43, 38.32], [-2.4, 7.02, 37.46], [-7.44, 7.02, 37.49], [-4.29, 7.02, 37.47], [-9.33, 7.02, 37.47], [-4.92, 5.43, 36.61], [-6.82, 5.43, 36.62], [-9.96, 3.84, 35.69], [-1.78, 3.84, 35.66], [-2.4, 5.44, 34.81], [-7.45, 5.43, 34.85], [-4.29, 5.44, 34.84], [-9.34, 5.43, 34.85], [-4.93, 7.02, 33.97], [-6.82, 7.02, 33.97], [-9.91, 5.42, 33.06], [-1.76, 5.45, 32.98], [-2.45, 3.85, 32.21], [-7.49, 3.84, 32.21], [-4.3, 3.84, 32.34], [-9.37, 3.84, 32.18], [-4.95, 5.38, 31.44], [-6.77, 5.39, 31.41]], "largest_force_eV_per_A": 0.076}, "notes_on_the_results": {"warnings": ["Alone, the slab of SiC has states deep in its gap, as a face that isn't fully reconstructed does. Its bare levels, the dipole and the work may therefore be far from a real surface's, and so may the line-up where the crystals hardly bond.", "The joined cell has rearranged, moving an atom of Ca in Ca₂Sn by 4.3 Å, and another search could end elsewhere."]}, "run_times": ["structure search with the learned potential PET-MAD and D3 (240 atoms): 789 s on 16 vCPUs (AMD EPYC).", "r²SCAN+rVV10 potentials and edges of a bulk crystal in our DFT code, 2 runs (8 to 12 atoms): 7 to 9 s each on 16 vCPUs (AMD EPYC).", "HSE06 band edges of a bulk crystal in our DFT code, 2 runs (8 to 12 atoms): 6 to 13 s each on 16 vCPUs (AMD EPYC).", "r²SCAN+rVV10 relaxation of a slab in our DFT code, 3 runs (72 to 240 atoms): 37 to 671 s each on 16 vCPUs (AMD EPYC).", "r²SCAN+rVV10 single point of a slab in our DFT code, 3 runs (72 to 240 atoms): 35 to 341 s each on 16 vCPUs (AMD EPYC)."]}